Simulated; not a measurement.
{"material": "I-42d ZnGeP₂(110) on P-4m2 Ga₂AsP(100) [zincblende (110)]", "family": "junctions of semiconductors and insulators", "design": {"substrate": "Ga2AsP", "film": "ZnGeP2", "fit": 1}, "method": "One abrupt interface between two stoichiometric slabs in vacuum, at 0 K, with the film strained to the substrate. Indices are on the axes of each space group's standard setting. Each crystal was relaxed beforehand in r²SCAN+rVV10 in VASP. The learned potential PET-MAD ranked its faces and endings, and with D3 chose the arrangement, and but for magnetic metals and some other magnets set the film's thinning and inner displacements and each slab's far face, which DFT holds as they are. r²SCAN+rVV10 in our DFT code (PAW, 480 eV, dipole correction) relaxed up to 6 Å on each side of the interface, and the same atoms of each slab alone, for up to three pairs of endings. The values are those of the pair with the highest work of separation less the cost of its two cuts, which is the potential's less what the bare slabs gain in DFT. Band edges are those of the unstrained bulk crystals in HSE06, plus any spin–orbit shift from r²SCAN in VASP, lined up by the atoms' potentials in each slab's middle, and followed to the interface along any field there.", "check_against_measurements": {"summary": "The valence offsets were compared with published measurements on 103 pairs, whatever face was measured, and the conduction offsets on 40, many of them derived from measured gaps. They were 0.91 and 0.93 eV off (root mean square). Half of the valence offsets were within 0.38 eV, but 19 missed by over 1 eV, and the worst by 3.9 eV. Sorted afterwards, those with a face that is said to be made neutral by a partly filled plane, or with a warning of a field, did no better than predicting no change, and those with a gap of over 6 eV were about 1.2 eV off. The work and the dipole are unchecked. About a fifth of the library was added after this comparison: most of its magnets, ordered alloys and semimetals, every crystal of over 24 atoms, and those with Pr, Nd or a noble gas.", "properties": {"valence offset": {"bar": "missed, with a mean error in a change of 0.92 eV, against a bar of 0.35 and 1.76 for predicting no change", "least_change_taken_as_resolved": "0.95 eV"}, "conduction offset": {"bar": "missed, with a mean error in a change of 0.70 eV, against a bar of 0.35 and 1.42 for predicting no change", "least_change_taken_as_resolved": "0.95 eV"}}}, "known_limit": "Our DFT code often warns that a k-mesh, which is shifted off Γ, lacks the crystal's symmetry. For 107 bulk crystals with that warning, the HSE06 gaps were within 0.1 eV of VASP's. Its effect on the slabs is untested.", "warnings": ["Under this face, Ga₂AsP's ordered cell has planes with unlike shares of As and P, where a random alloy's are alike. So its bare levels and the values belong to this ordering and ending, and needn't be the alloy's.", "Ga₂AsP is a small ordered cell, which stands for a crystal whose mixed atoms are usually disordered. Its gap and band edges may differ from a random one's by a few tenths of an eV.", "Nothing tests how far the two crystals would react in time, or whether this interface could be grown. Other faces, endings or oxygen contents can give very different values."], "substrate": {"formula": "Ga2AsP", "space_group": "P-4m2", "lattice_lengths_A": [3.912, 3.912, 5.561], "face": "(100)", "cells_in_the_ending": 1, "outer_planes_before_relaxing": "GaP, GaAs at 2.0 Å", "on_the_relaxed_bare_face": "each element's outermost atom lies at a depth of 0.0 Å for P, 0.5 Å for Ga and 2.1 Å for As", "hse06_gap_eV": 1.76, "r2scan_rvv10_gap_without_spin_orbit_coupling_eV": 1.45, "spin_orbit_coupling_included": true, "bare_ionisation_energy_eV": 5.4, "bare_electron_affinity_eV": 3.64}, "film": {"formula": "ZnGeP2", "space_group": "I-42d", "lattice_lengths_A": [5.432, 5.432, 10.681], "face": "(110)", "cells_in_the_ending": 1, "outer_planes_before_relaxing": "ZnGeP₂, ZnGeP₂ at 1.9 Å", "on_the_relaxed_bare_face": "each element's outermost atom lies at a depth of 0.0 Å for P, 0.7 Å for Zn and 0.7 Å for Ge", "note": "The lattice lengths are the unstrained crystal's, and the bare levels the strained film's.", "hse06_gap_eV": 1.87, "r2scan_rvv10_gap_without_spin_orbit_coupling_eV": 1.39, "spin_orbit_coupling_included": true, "bare_ionisation_energy_eV": 5.77, "bare_electron_affinity_eV": 3.9}, "fit": "1 cell of ZnGeP₂(110) on 2 of Ga₂AsP(100), with [1-1-1] along [011], in 43.5 Å² and 96 atoms; the film is strained by +4.1% and +1.8% in the plane and −1.6% along its normal", "values": {"valence_offset_eV": -0.22, "conduction_offset_eV": -0.11, "work_of_separation_J_per_m2": 1.99, "shortest_distance_across_A": 2.34, "interface_dipole_eV": 0.15, "alignment": "between types I and II, as the two conduction edges are nearly level"}, "standard_errors": {}, "definitions": {"valence_offset_eV": "The film's valence edge less the substrate's.", "conduction_offset_eV": "The film's conduction edge less the substrate's.", "work_of_separation_J_per_m2": "The energy to part the interface into two relaxed slabs, with the film still strained.", "shortest_distance_across_A": "The shortest distance between an atom of the substrate and one of the film.", "interface_dipole_eV": "How far joining raises the film's levels against the substrate's, from where a common vacuum level puts them."}, "search": ["the learned potential PET-MAD, with D3's dispersion, relaxed 32 placings of 2 pairs of endings, and has a work of separation of 1.98 J/m² for this one", "Ga₂AsP ends, before relaxing and in one cell of its face, in GaP, GaAs at 2.0 Å", "ZnGeP₂ ends, before relaxing and in one cell of its face, in ZnGeP₂, ZnGeP₂ at 1.9 Å", "Ga₂AsP's indices are on its ordered cell's axes, and its (100) is the (110) face of its parent zincblende"], "other_endings": ["in the same DFT with Ga₂AsP ending in GaAs, GaP at 2.0 Å, which ranks 0.17 J/m² behind: valence offset −0.21 eV, conduction offset −0.10 eV, dipole +0.17 eV and work of separation 1.82 J/m², with a bare ionisation energy of 5.38 eV for Ga₂AsP and P–Ga nearest across (its joined cell's furthest atom, of Ga, moved 0.09 Å)"], "bonding": "shortest distance across 2.34 Å (P–Ga, the film's atom first); contacts within 1.17 times their covalent radii and 0.7 Å of both atoms' shortest: P–Ga 4.6 per nm² at 2.34–2.39 Å, Zn–P 2.3 per nm² at 2.34 Å, Ge–P 2.3 per nm² at 2.37 Å", "structure": {"cell_A": [[3.912, 5.561, 0.0], [-3.912, 5.561, 0.0], [0.0, 0.0, 60.48]], "symbols": "Ga As Ga P Ga As Ga P Ga As Ga P Ga As Ga P Ga As Ga P Ga As Ga P Ga As Ga P Ga As Ga P Ga As Ga P Ga As Ga P Ga As Ga P Ga As Ga P P Zn Ge P P Zn Ge P P Zn Ge P P Zn Ge P P Zn Ge P P Zn Ge P P Zn Ge P P Zn Ge P P Zn Ge P P Zn Ge P P Zn Ge P P Zn Ge P", "substrate_atoms": 48, "positions_from_the_learned_potential_A": [[1.96, 4.55, 8.61], [0.0, 0.17, 7.88], [0.01, 1.43, 10.0], [-1.95, 8.34, 10.14], [1.96, 4.15, 12.09], [0.0, 0.04, 12.04], [0.0, 1.44, 14.02], [-1.96, 8.34, 14.02], [1.96, 4.12, 15.98], [0.0, 0.0, 15.98], [0.0, 1.44, 17.93], [-1.96, 8.34, 17.93], [1.96, 4.12, 19.89], [0.0, 0.0, 19.89], [0.0, 1.44, 21.85], [-1.96, 8.34, 21.85], [1.96, 4.12, 23.8], [0.0, 0.0, 23.8], [-0.0, 1.43, 25.77], [-1.96, 8.33, 25.74], [1.95, 4.1, 27.69], [3.89, 5.56, 27.73], [0.05, 1.44, 29.69], [1.96, 2.8, 29.65], [-1.96, 4.55, 8.61], [0.0, 5.73, 7.88], [0.01, 7.0, 10.0], [-1.95, 2.78, 10.14], [-1.95, 4.15, 12.09], [0.0, 5.6, 12.04], [-0.0, 7.0, 14.02], [1.96, 8.34, 14.02], [-1.96, 4.12, 15.98], [-0.0, 5.56, 15.98], [-0.0, 7.0, 17.93], [1.96, 8.34, 17.93], [-1.96, 4.12, 19.89], [-0.0, 5.56, 19.89], [-0.0, 7.0, 21.85], [1.96, 8.34, 21.85], [-1.96, 4.12, 23.8], [-0.0, 5.56, 23.8], [-0.01, 6.99, 25.76], [1.95, 8.34, 25.76], [-1.96, 4.14, 27.7], [0.01, 5.56, 27.71], [-0.07, 6.97, 29.69], [1.94, 8.33, 29.66], [-2.04, 2.9, 52.6], [-0.11, 1.77, 51.95], [0.07, 7.37, 51.9], [1.98, 2.89, 52.39], [-0.04, 5.54, 50.48], [-1.99, 4.15, 50.54], [1.93, 4.22, 50.47], [3.89, 5.56, 50.43], [1.91, 2.81, 48.56], [-0.04, 6.98, 48.55], [-0.02, 1.42, 48.55], [1.95, 8.35, 48.56], [3.9, 5.57, 46.68], [1.93, 4.2, 46.67], [-1.99, 4.2, 46.66], [-0.05, 5.56, 46.65], [1.91, 8.34, 44.79], [-0.03, 1.42, 44.78], [-0.03, 6.98, 44.78], [1.94, 2.79, 44.76], [-0.01, 5.57, 42.9], [-1.99, 4.2, 42.89], [1.93, 4.2, 42.88], [3.86, 5.56, 42.87], [1.91, 2.78, 41.01], [-0.03, 6.98, 40.99], [-0.03, 1.42, 40.99], [1.94, 8.35, 40.98], [3.9, 5.57, 39.12], [1.93, 4.2, 39.1], [-1.99, 4.2, 39.1], [-0.05, 5.56, 39.09], [1.91, 8.34, 37.22], [-0.03, 1.42, 37.21], [-0.03, 6.98, 37.21], [1.94, 2.79, 37.2], [-0.01, 5.56, 35.35], [-1.98, 4.19, 35.32], [1.92, 4.2, 35.32], [3.87, 5.56, 35.31], [1.93, 2.78, 33.45], [-0.03, 6.97, 33.45], [-0.02, 1.43, 33.44], [1.94, 8.34, 33.4], [-0.01, 11.1, 31.57], [1.88, 4.18, 31.53], [-1.91, 4.22, 31.54], [-0.02, 5.57, 31.57]], "relaxed_positions_A": [[1.96, 4.55, 8.61], [0.0, 0.17, 7.88], [0.01, 1.43, 10.0], [-1.95, 8.34, 10.14], [1.96, 4.15, 12.09], [0.0, 0.04, 12.04], [0.0, 1.44, 14.02], [-1.96, 8.34, 14.02], [1.96, 4.12, 15.98], [0.0, 0.0, 15.98], [0.0, 1.44, 17.93], [-1.96, 8.34, 17.93], [1.96, 4.12, 19.89], [0.0, 0.0, 19.89], [0.0, 1.44, 21.85], [-1.96, 8.34, 21.85], [1.96, 4.12, 23.8], [0.0, 0.0, 23.8], [-0.0, 1.43, 25.77], [-1.96, 8.33, 25.74], [1.95, 4.1, 27.69], [3.89, 5.56, 27.73], [0.05, 1.44, 29.69], [1.96, 2.8, 29.65], [-1.96, 4.55, 8.61], [0.0, 5.73, 7.88], [0.01, 7.0, 10.0], [-1.95, 2.78, 10.14], [-1.95, 4.15, 12.09], [0.0, 5.6, 12.04], [0.0, 7.0, 14.02], [1.96, 8.34, 14.02], [-1.96, 4.12, 15.98], [0.0, 5.56, 15.98], [0.0, 7.0, 17.93], [1.96, 8.34, 17.93], [-1.96, 4.12, 19.89], [0.0, 5.56, 19.89], [0.0, 7.0, 21.85], [1.96, 8.34, 21.85], [-1.96, 4.12, 23.8], [0.0, 5.56, 23.8], [-0.01, 6.99, 25.76], [1.95, 8.34, 25.76], [-1.96, 4.14, 27.7], [0.01, 5.56, 27.71], [-0.07, 6.97, 29.69], [1.94, 8.33, 29.66], [-2.04, 2.9, 52.6], [-0.11, 1.77, 51.95], [0.07, 7.37, 51.9], [1.98, 2.89, 52.39], [-0.04, 5.54, 50.48], [-1.99, 4.15, 50.54], [1.93, 4.22, 50.47], [3.89, 5.56, 50.43], [1.91, 2.81, 48.56], [-0.04, 6.98, 48.55], [-0.02, 1.42, 48.55], [1.95, 8.35, 48.56], [3.9, 5.57, 46.68], [1.93, 4.2, 46.67], [-1.99, 4.2, 46.66], [-0.05, 5.56, 46.65], [1.91, 8.34, 44.79], [-0.03, 1.42, 44.78], [-0.03, 6.98, 44.78], [1.94, 2.79, 44.76], [-0.01, 5.57, 42.9], [-1.99, 4.2, 42.89], [1.93, 4.2, 42.88], [3.86, 5.56, 42.87], [1.91, 2.78, 41.01], [-0.03, 6.98, 40.99], [-0.03, 1.42, 40.99], [1.94, 8.35, 40.98], [3.9, 5.57, 39.12], [1.93, 4.2, 39.1], [-1.99, 4.2, 39.1], [-0.05, 5.56, 39.09], [1.91, 8.34, 37.22], [-0.03, 1.42, 37.21], [-0.03, 6.98, 37.21], [1.94, 2.79, 37.2], [-0.01, 5.56, 35.35], [-1.98, 4.19, 35.32], [1.92, 4.2, 35.32], [3.87, 5.56, 35.31], [1.93, 2.78, 33.45], [-0.03, 6.97, 33.45], [-0.02, 1.43, 33.44], [1.94, 8.34, 33.4], [-0.01, 11.1, 31.57], [1.88, 4.18, 31.53], [-1.91, 4.22, 31.54], [-0.02, 5.57, 31.57]], "largest_force_eV_per_A": 0.067}, "run_times": ["structure search with the learned potential PET-MAD and D3 (96 atoms): 191 s on 16 vCPUs (AMD EPYC).", "r²SCAN+rVV10 potentials and edges of a bulk crystal in our DFT code, 2 runs (4 to 8 atoms): 5 to 7 s each on 16 vCPUs (AMD EPYC, Intel Xeon).", "HSE06 band edges of a bulk crystal in our DFT code, 2 runs (4 to 8 atoms): 6 to 21 s each on 16 vCPUs (AMD EPYC).", "r²SCAN+rVV10 relaxation of a slab in our DFT code, 5 runs (48 to 96 atoms): 51 to 246 s each on 16 vCPUs (AMD EPYC).", "r²SCAN+rVV10 single point of a slab in our DFT code, 5 runs (48 to 96 atoms): 31 to 134 s each on 16 vCPUs (AMD EPYC, Intel Xeon)."]}